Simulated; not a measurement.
{"material": "amorphous Si₈₂La₁₁Mg₇ oxynitride with 26% N", "family": "silicate, aluminate and oxynitride glasses", "design": {"Al": 0, "Mg": 7, "Sr": 0, "La": 11, "Y": 0, "Sc": 0, "Ta": 0, "Ti": 0, "nitrogen": 26}, "nominal_atomic_percent": {"Si": 30.84, "La": 4.14, "Mg": 2.63, "O": 46.17, "N": 16.22}, "method": "One small cell of this glass, which a learned potential quenched from the melt. r²SCAN in the DFT code relaxed the atoms without spin, in a cell whose volume the potential had set, and HSE06 was run on the result. A gap lies between a cell's highest filled and lowest empty levels at Γ, so tail and defect states count. The formation energy is from the elements' crystals and O₂ and N₂ molecules, with no correction. The quench is many orders of magnitude faster than any real melt's, and the glass has no hydrogen or pores, so a deposited film may be denser or lighter. This composition may crystallise, unmix or lose nitrogen when it is really melted.", "check_against_measurements": "None of these values has been checked against measurements.", "atoms_in_the_cell": {"La": 3, "Mg": 2, "N": 13, "O": 37, "Si": 25}, "shows_crystalline_order": false, "formation_energy_ev_per_atom": -2.435, "r2scan_gap_ev": 3.812, "hse06_gap_ev": 4.848, "relaxation": {"converged": true, "steps": 8, "energy_change_ev": -0.095, "largest_force_left_ev_per_angstrom": 0.057}, "structure_from_the_learned_potential": {"cubic_cell_side_angstrom": 10.252, "positions_angstrom": {"La": [[7.181, 9.364, 7.031], [8.721, 4.997, 9.928], [3.009, 1.662, 1.152]], "Mg": [[1.17, 1.249, 4.614], [4.085, 7.84, 7.914]], "N": [[8.799, 9.727, 2.384], [8.595, 2.862, 8.859], [0.97, 5.567, 3.45], [9.94, 8.158, 4.766], [0.705, 5.463, 9.38], [0.519, 9.485, 7.404], [9.423, 0.646, 4.821], [9.545, 4.778, 7.189], [2.429, 1.18, 6.255], [4.383, 5.761, 7.81], [8.379, 3.126, 5.756], [7.303, 1.85, 3.429], [2.446, 6.45, 1.116]], "O": [[3.096, 4.176, 9.652], [1.172, 0.719, 9.163], [3.148, 9.14, 1.48], [2.035, 4.513, 7.24], [3.899, 5.624, 3.134], [4.898, 0.607, 6.956], [7.284, 9.092, 4.504], [8.763, 0.104, 8.992], [4.492, 9.184, 3.939], [5.434, 9.172, 8.712], [2.37, 7.79, 3.522], [9.49, 7.213, 2.338], [4.811, 2.318, 2.3], [2.731, 8.187, 9.223], [6.056, 4.313, 3.631], [0.97, 6.854, 6.831], [7.657, 7.726, 0.622], [1.515, 3.9, 1.43], [6.234, 9.776, 2.218], [7.659, 1.384, 0.776], [4.156, 3.056, 7.358], [10.206, 2.851, 3.611], [5.812, 7.584, 6.753], [9.239, 4.454, 1.768], [6.051, 7.138, 3.318], [4.014, 1.104, 9.563], [8.784, 5.706, 4.587], [8.779, 7.808, 7.243], [2.267, 0.353, 3.291], [4.861, 7.597, 0.479], [6.161, 5.595, 1.318], [0.208, 2.029, 7.102], [4.819, 2.247, 4.922], [6.658, 6.298, 9.052], [6.538, 1.22, 8.671], [6.957, 5.237, 6.589], [10.101, 8.729, 0.117]], "Si": [[8.374, 4.853, 5.907], [9.9, 6.668, 3.84], [0.046, 9.726, 9.074], [3.051, 9.214, 3.132], [7.924, 1.464, 9.441], [5.086, 0.472, 8.606], [8.963, 9.466, 4.113], [3.999, 1.82, 6.291], [5.519, 5.641, 2.867], [8.743, 2.14, 4.402], [3.482, 4.39, 8.006], [5.709, 2.681, 3.588], [0.791, 5.462, 7.68], [9.246, 3.05, 7.309], [9.014, 8.388, 1.328], [7.47, 0.625, 2.188], [5.997, 8.759, 3.487], [1.933, 5.07, 0.197], [10.204, 8.101, 6.533], [6.27, 6.895, 0.3], [1.277, 0.829, 7.423], [2.43, 6.305, 2.839], [3.226, 7.848, 0.428], [0.306, 4.169, 2.606], [5.957, 6.135, 7.48]]}}, "structure_relaxed_by_dft": {"cubic_cell_side_angstrom": 10.252, "positions_angstrom": {"La": [[7.164, 9.336, 7.042], [8.699, 4.926, 9.932], [3.022, 1.716, 1.114]], "Mg": [[1.166, 1.231, 4.617], [4.059, 7.832, 7.895]], "N": [[8.789, 9.74, 2.399], [8.589, 2.83, 8.835], [0.98, 5.578, 3.451], [9.942, 8.172, 4.766], [0.693, 5.456, 9.41], [0.518, 9.469, 7.404], [9.406, 0.653, 4.843], [9.56, 4.753, 7.197], [2.447, 1.165, 6.249], [4.395, 5.734, 7.862], [8.391, 3.134, 5.745], [7.303, 1.873, 3.419], [2.463, 6.439, 1.116]], "O": [[3.067, 4.133, 9.668], [1.16, 0.717, 9.157], [3.176, 9.133, 1.46], [2.037, 4.519, 7.265], [3.919, 5.645, 3.14], [4.91, 0.615, 6.953], [7.263, 9.133, 4.509], [8.761, 0.078, 8.984], [4.482, 9.198, 3.929], [5.397, 9.164, 8.696], [2.359, 7.809, 3.51], [9.493, 7.216, 2.329], [4.804, 2.359, 2.302], [2.718, 8.164, 9.216], [6.061, 4.336, 3.633], [0.962, 6.842, 6.842], [7.641, 7.777, 0.631], [1.522, 3.899, 1.465], [6.213, 9.815, 2.216], [7.664, 1.384, 0.77], [4.152, 3.045, 7.375], [10.233, 2.839, 3.615], [5.787, 7.56, 6.754], [9.226, 4.436, 1.805], [6.058, 7.17, 3.3], [3.99, 1.108, 9.535], [8.807, 5.72, 4.595], [8.768, 7.776, 7.228], [2.268, 0.365, 3.263], [4.867, 7.58, 0.448], [6.183, 5.606, 1.315], [0.208, 1.999, 7.081], [4.823, 2.269, 4.92], [6.703, 6.314, 9.046], [6.533, 1.198, 8.682], [6.969, 5.239, 6.594], [10.106, 8.744, 0.136]], "Si": [[8.39, 4.868, 5.919], [9.914, 6.688, 3.835], [0.051, 9.72, 9.074], [3.052, 9.226, 3.103], [7.931, 1.434, 9.429], [5.078, 0.471, 8.601], [8.954, 9.473, 4.124], [4.013, 1.823, 6.291], [5.537, 5.667, 2.858], [8.737, 2.144, 4.402], [3.478, 4.371, 8.022], [5.708, 2.706, 3.588], [0.786, 5.452, 7.709], [9.26, 3.029, 7.299], [9.003, 8.402, 1.332], [7.463, 0.64, 2.186], [5.99, 8.787, 3.485], [1.929, 5.054, 0.215], [10.193, 8.081, 6.546], [6.282, 6.902, 0.28], [1.284, 0.811, 7.415], [2.446, 6.317, 2.836], [3.236, 7.838, 0.41], [0.301, 4.169, 2.624], [5.953, 6.121, 7.486]]}}, "run_times": ["a learned potential's quench at 7 K/ps in LAMMPS, 4 melts to a run, 4 runs (396 to 399 atoms): 2,874 to 2,998 s each on 4 vCPUs (Intel Xeon).", "a learned potential's quench of 6 small cells in LAMMPS (80 atoms): 256 s on 4 vCPUs (AMD EPYC).", "r²SCAN relaxation, 6 runs (77 to 80 atoms): 23 to 107 s each on 16 vCPUs (AMD EPYC, Intel Xeon).", "r²SCAN single point, 6 runs (77 to 80 atoms): 6 to 19 s each on 16 vCPUs (AMD EPYC, Intel Xeon).", "HSE06 single point, 6 runs (77 to 80 atoms): 17 to 46 s each on 16 vCPUs (AMD EPYC, Intel Xeon)."]}